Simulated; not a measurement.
{"material": "P4/mmm FePd(100) on Pnma SrTa₂O₆(100)", "family": "metals on semiconductors and insulators", "design": {"substrate": "SrTa2O6", "film": "FePd", "fit": 1}, "method": "One abrupt interface between two stoichiometric slabs in vacuum, at 0 K, with the film strained to the substrate. Indices are on the axes of each space group's standard setting. Each crystal was relaxed beforehand in r²SCAN+rVV10 in VASP. The learned potential PET-MAD ranked its faces and endings, and with D3 chose the arrangement, and but for magnetic metals and some other magnets set the film's thinning and inner displacements and each slab's far face, which DFT holds as they are. r²SCAN+rVV10 in our DFT code (PAW, 480 eV, dipole correction) relaxed up to 6 Å on each side of the interface, and the same atoms of each slab alone, for up to three pairs of endings. The values are those of the pair with the highest work of separation less the cost of its two cuts, which is the potential's less what the bare slabs gain in DFT. Band edges are those of the unstrained bulk crystals in HSE06, plus any spin–orbit shift from r²SCAN in VASP, lined up by the atoms' potentials in each slab's middle, and followed to the interface along any field there.", "check_against_measurements": {"summary": "The barriers were compared with published measurements on 249 pairs, whatever face was measured and with a pair's two barriers related by its measured gap, and were 0.45 eV off for electrons and 0.53 for holes (root mean square), with the largest misses on wide gaps. Their differences between two substrates under one metal beat predicting none, though for electrons only narrowly without the gaps of over 5 eV, but those between two metals on one substrate didn't: they were 0.44 eV off against 0.38, though 70% of those measured at 0.2 eV or more had the right sign. The works were compared with those of 62 pairs, mostly from liquid drops on ceramics or glass and then raised by 28% (the median by which the solid metals' calculated surface energies exceed their liquids' measured surface tensions), and were 0.76 J/m² too high on average, most of all on nitrides, SiC and diamond, and their differences were worse than predicting none (1.04 against 0.54 J/m²). The dipole is unchecked. Where two metals' barriers were calculated to differ by 0.65 eV or more, the measured difference was typically a third of that, so a ranking of metals is the calculation's, and may not hold in real contacts. The 25 electron barriers that were calculated at 0.6 eV or less, with 1.5 eV or more for holes, were 0.5 eV too low on average. About a fifth of the library was added after this comparison: most of its magnets, ordered alloys and semimetals, every crystal of over 24 atoms, and those with Pr, Nd or a noble gas. Eleven electron barriers with those metals, seven of them Cr's, were then 0.77 eV off, or 0.43 without Cr on BN, which was 2.2 eV too low. Three more were stopped unfinished.", "properties": {"electron barrier": {"bar": "missed, with an error in a change of substrate of 0.63 eV, against a bar of 0.40 and 1.31 for predicting no change", "least_change_taken_as_resolved": "0.65 eV"}, "hole barrier": {"bar": "missed, with an error in a change of substrate of 0.80 eV, against a bar of 0.40 and 1.71 for predicting no change", "least_change_taken_as_resolved": "0.8 eV"}}, "failed": {"a barrier's change between two metals on one substrate": "an error of 0.44 eV, against a bar of 0.40 and 0.38 for predicting no change", "work of separation": "an error in a change of 1.04 J/m², against a bar of 0.45 and 0.54 for predicting no change"}}, "known_limit": "Against measurements of liquid metals on crystals with a gap, this method's works of separation did worse than predicting no change. They are those of ideal, clean faces, and can be many times the measured ones, above all on diamond, SiC and nitrides.", "warnings": ["r²SCAN often makes a magnetic metal's moments too large, as it may FePd's.", "Only those faces of SrTa₂O₆ that have small cells were tried, so it may have one of lower energy.", "Nothing tests how far the two crystals would react in time, or whether this interface could be grown. Other faces, endings or oxygen contents can give very different values."], "caution": "Some of these results are doubtful; see the notes after them.", "substrate": {"formula": "SrTa2O6", "space_group": "Pnma", "lattice_lengths_A": [11.004, 7.622, 5.608], "face": "(100)", "cells_in_the_ending": 1, "outer_planes_before_relaxing": "SrO₂, Ta₂O₂ at 1.3 Å, O₂ at 2.1 Å, O₂ at 2.9 Å", "on_the_relaxed_bare_face": "each element's outermost atom lies at a depth of 0.0 Å for O, 0.4 Å for Sr and 1.6 Å for Ta", "hse06_gap_eV": 4.8, "r2scan_rvv10_gap_without_spin_orbit_coupling_eV": 3.81, "spin_orbit_coupling_included": true, "bare_ionisation_energy_eV": 7.84, "bare_electron_affinity_eV": 3.03}, "film": {"formula": "FePd", "space_group": "P4/mmm", "lattice_lengths_A": [2.7, 2.7, 3.721], "face": "(100)", "cells_in_the_ending": 1, "outer_planes_before_relaxing": "Fe, Pd at 1.3 Å, Fe at 2.7 Å", "on_the_relaxed_bare_face": "each element's outermost atom lies at a depth of 0.0 Å for Fe and 1.0 Å for Pd", "note": "The lattice lengths are the unstrained crystal's, and the bare levels the strained film's.", "bare_work_function_eV": 4.08}, "fit": "4 cells of FePd(100) on 1 of SrTa₂O₆(100), with [010] along [001], in 42.7 Å² and 112 atoms; the film is strained by +3.9% and +2.4% in the plane and −3.5% along its normal", "values": {"electron_barrier_eV": 0.29, "hole_barrier_eV": 4.51, "work_of_separation_J_per_m2": 1.13, "shortest_distance_across_A": 2.05, "interface_dipole_eV": 0.75}, "standard_errors": {"electron_barrier_eV": 0.2, "hole_barrier_eV": 0.2, "interface_dipole_eV": 0.2}, "definitions": {"electron_barrier_eV": "The substrate's conduction edge less the Fermi level.", "hole_barrier_eV": "The Fermi level less the substrate's valence edge.", "work_of_separation_J_per_m2": "The energy to part the interface into two relaxed slabs, with the film still strained.", "shortest_distance_across_A": "The shortest distance between an atom of the substrate and one of the film.", "interface_dipole_eV": "How far joining raises the film's levels against the substrate's, from where a common vacuum level puts them.", "standard_errors": "Rough allowances for tied endings, a field in a slab, charge in r²SCAN's bands or a semimetal's gap on the k-mesh. They aren't statistical, and leave out the method's own error."}, "search": ["the learned potential PET-MAD, with D3's dispersion, relaxed 32 placings of 2 pairs of endings, and has a work of separation of 2.13 J/m² for this one", "SrTa₂O₆ ends, before relaxing and in one cell of its face, in SrO₂, Ta₂O₂ at 1.3 Å, O₂ at 2.1 Å, O₂ at 2.9 Å", "FePd ends, before relaxing and in one cell of its face, in Fe, Pd at 1.3 Å, Fe at 2.7 Å", "FePd's (100) is (110) on the fcc-like axes that are often used for it", "the potential has no spin, and was given Cr in place of Fe", "in the search, magnetic FePd kept its bulk's structure throughout"], "other_endings": ["in the same DFT with FePd ending in Pd, Fe at 1.3 Å, Pd at 2.7 Å, which ranks 0.43 J/m² behind: electron barrier 0.73 eV, hole barrier 4.08 eV, dipole +0.38 eV and work of separation 1.03 J/m², with a bare work function of 4.14 eV for FePd and Pd–O nearest across (its joined cell's furthest atom, of O, moved 0.40 Å)"], "bonding": "shortest distance across 2.05 Å (Fe–O, the film's atom first); contacts within 1.17 times their covalent radii and 0.7 Å of both atoms' shortest: Fe–O 9.4 per nm² at 2.05–2.12 Å, Pd–Sr 4.7 per nm² at 3.44–3.59 Å", "magnetism": ["bulk FePd is ferromagnetic, with 3.2 µB on Fe and 3.5 µB for each formula unit, which came lowest from 6 collinear starts in VASP's r²SCAN before it was relaxed, by 87 meV for each magnetic atom; longer and non-collinear orders weren't tried, and the real crystal's may differ", "in our DFT code's spheres, which differ from VASP's, its magnetic atoms nearest the interface have 3.1 µB on Fe, against 3.3 µB on Fe at the bare face; inside the slab they have 3.3 µB on Fe", "with spins started as in the bulk, the joined cell has 70.8 µB, and its parts 72.0"], "moments_of_the_structures_atoms_bohr_magnetons": [-0.0, -0.0, -0.0, -0.0, -0.0, -0.0, 0.0, -0.0, -0.0, -0.0, -0.0, 0.0, -0.0, -0.0, 0.0, 0.0, 0.0, 0.0, 0.0, 0.0, -0.0, 0.0, -0.0, -0.0, 0.0, -0.0, -0.0, 0.0, 0.0, 0.0, -0.0, -0.0, 0.0, -0.0, -0.0, -0.0, 0.0, 0.0, -0.0, -0.0, -0.0, -0.0, 0.0, -0.0, -0.0, -0.0, -0.0, -0.0, -0.0, -0.0, 0.0, -0.0, -0.0, -0.0, -0.0, -0.0, -0.0, 0.0, -0.01, -0.01, 0.0, -0.01, -0.01, 0.0, 0.0, 0.0, -0.03, -0.03, 0.0, -0.01, 0.05, 0.04, 0.34, 3.38, 0.37, 3.26, 0.36, 3.3, 0.34, 3.23, 0.38, 3.12, 0.34, 3.38, 0.37, 3.26, 0.36, 3.3, 0.34, 3.23, 0.4, 3.12, 0.34, 3.39, 0.37, 3.26, 0.37, 3.3, 0.37, 3.24, 0.38, 3.13, 0.34, 3.39, 0.37, 3.26, 0.37, 3.3, 0.37, 3.24, 0.44, 3.13], "structure": {"cell_A": [[5.608, 0.0, 0.0], [0.0, 7.622, 0.0], [0.0, 0.0, 48.0]], "symbols": "O O Sr O Ta Ta O O O O O O Ta Ta O Sr O O O O Sr O Ta Ta O O O O O O Ta Ta O Sr O O O O Sr O Ta Ta O O O O O O Ta Ta O Sr O O O O Sr O Ta Ta O O O O O O Ta Ta O Sr O O Pd Fe Pd Fe Pd Fe Pd Fe Pd Fe Pd Fe Pd Fe Pd Fe Pd Fe Pd Fe Pd Fe Pd Fe Pd Fe Pd Fe Pd Fe Pd Fe Pd Fe Pd Fe Pd Fe Pd Fe", "substrate_atoms": 72, "positions_from_the_learned_potential_A": [[3.25, 0.17, 6.63], [3.26, 3.65, 6.63], [4.84, 1.91, 7.02], [1.99, 5.72, 8.07], [2.43, 7.59, 8.22], [2.44, 3.85, 8.22], [2.75, 1.91, 8.58], [0.53, 3.45, 8.6], [0.52, 0.36, 8.6], [3.59, 4.26, 9.69], [3.59, 7.18, 9.69], [0.25, 5.72, 10.35], [5.37, 0.01, 10.36], [5.37, 3.79, 10.36], [4.87, 1.91, 10.53], [2.58, 5.72, 11.56], [1.22, 0.27, 11.66], [1.22, 3.55, 11.65], [4.38, 7.36, 12.19], [4.38, 4.08, 12.19], [3.02, 1.91, 12.36], [0.79, 5.72, 13.36], [0.21, 7.59, 13.5], [0.21, 3.84, 13.5], [5.43, 1.91, 13.54], [2.02, 3.43, 14.27], [2.02, 0.38, 14.27], [4.83, 4.19, 15.09], [4.83, 7.24, 15.09], [2.62, 5.72, 15.81], [3.02, 0.03, 15.86], [3.02, 3.78, 15.86], [3.59, 1.91, 16.0], [0.21, 5.72, 16.99], [1.58, 0.26, 17.16], [1.58, 3.55, 17.16], [4.03, 7.36, 17.69], [4.03, 4.08, 17.69], [5.39, 1.91, 17.86], [2.01, 5.72, 18.86], [2.59, 7.59, 19.0], [2.59, 3.84, 19.0], [2.99, 1.91, 19.05], [0.78, 3.43, 19.77], [0.78, 0.38, 19.77], [3.59, 4.19, 20.59], [3.59, 7.24, 20.59], [0.18, 5.72, 21.32], [5.4, 0.03, 21.36], [5.4, 3.78, 21.36], [4.82, 1.91, 21.5], [2.59, 5.72, 22.5], [1.22, 0.26, 22.67], [1.22, 3.55, 22.67], [4.36, 7.35, 23.19], [4.36, 4.08, 23.19], [3.03, 1.91, 23.4], [0.74, 5.72, 24.47], [0.21, 0.0, 24.45], [0.22, 3.8, 24.45], [5.43, 1.9, 24.45], [1.89, 3.48, 25.49], [1.89, 0.33, 25.49], [4.7, 4.04, 26.0], [4.7, 7.39, 26.0], [2.91, 5.72, 27.06], [3.07, 0.06, 27.01], [3.07, 3.74, 27.02], [3.52, 1.9, 27.23], [0.36, 5.71, 27.26], [1.47, 0.09, 28.34], [1.47, 3.72, 28.34], [1.49, 5.72, 41.37], [0.08, 0.0, 40.07], [1.49, 5.72, 38.77], [0.08, 0.0, 37.46], [1.49, 5.72, 36.16], [0.08, 0.0, 34.86], [1.49, 5.72, 33.55], [0.08, 0.0, 32.25], [1.49, 5.72, 30.95], [0.08, 0.0, 29.64], [1.49, 1.91, 41.37], [0.08, 3.81, 40.07], [1.49, 1.91, 38.77], [0.08, 3.81, 37.46], [1.49, 1.91, 36.16], [0.08, 3.81, 34.86], [1.49, 1.91, 33.55], [0.08, 3.81, 32.25], [1.49, 1.91, 30.95], [0.08, 3.81, 29.64], [4.29, 5.72, 41.37], [2.89, 0.0, 40.07], [4.29, 5.72, 38.77], [2.89, 0.0, 37.46], [4.29, 5.72, 36.16], [2.89, 0.0, 34.86], [4.29, 5.72, 33.55], [2.89, 0.0, 32.25], [4.29, 5.72, 30.95], [2.89, 0.0, 29.64], [4.29, 1.91, 41.37], [2.89, 3.81, 40.07], [4.29, 1.91, 38.77], [2.89, 3.81, 37.46], [4.29, 1.91, 36.16], [2.89, 3.81, 34.86], [4.29, 1.91, 33.55], [2.89, 3.81, 32.25], [4.29, 1.91, 30.95], [2.89, 3.81, 29.64]], "relaxed_positions_A": [[3.25, 0.17, 6.63], [3.26, 3.65, 6.63], [4.84, 1.91, 7.02], [1.99, 5.72, 8.07], [2.43, 7.59, 8.22], [2.44, 3.85, 8.22], [2.75, 1.91, 8.58], [0.53, 3.45, 8.6], [0.52, 0.36, 8.6], [3.59, 4.26, 9.69], [3.59, 7.18, 9.69], [0.25, 5.72, 10.35], [5.37, 0.01, 10.36], [5.37, 3.79, 10.36], [4.87, 1.91, 10.53], [2.58, 5.72, 11.56], [1.22, 0.27, 11.66], [1.22, 3.55, 11.65], [4.38, 7.36, 12.19], [4.38, 4.08, 12.19], [3.02, 1.91, 12.36], [0.79, 5.72, 13.36], [0.21, 7.59, 13.5], [0.21, 3.84, 13.5], [5.43, 1.91, 13.54], [2.02, 3.43, 14.27], [2.02, 0.38, 14.27], [4.83, 4.19, 15.09], [4.83, 7.24, 15.09], [2.62, 5.72, 15.81], [3.02, 0.03, 15.86], [3.02, 3.78, 15.86], [3.59, 1.91, 16.0], [0.21, 5.72, 16.99], [1.58, 0.26, 17.16], [1.58, 3.55, 17.16], [4.03, 7.36, 17.69], [4.03, 4.08, 17.69], [5.39, 1.91, 17.86], [2.01, 5.72, 18.86], [2.59, 7.59, 19.0], [2.59, 3.84, 19.0], [2.99, 1.91, 19.05], [0.78, 3.43, 19.77], [0.78, 0.38, 19.77], [3.59, 4.19, 20.59], [3.59, 7.24, 20.59], [0.18, 5.72, 21.32], [5.4, 0.03, 21.36], [5.4, 3.78, 21.36], [4.82, 1.91, 21.5], [2.59, 5.72, 22.5], [1.22, 0.26, 22.67], [1.22, 3.55, 22.67], [4.38, 7.35, 23.19], [4.38, 4.08, 23.19], [3.02, 1.9, 23.35], [0.78, 5.72, 24.41], [0.21, -0.02, 24.5], [0.2, 3.83, 24.49], [5.41, 1.91, 24.5], [2.01, 3.42, 25.29], [2.01, 0.39, 25.29], [4.85, 4.12, 26.11], [4.85, 7.31, 26.11], [2.83, 5.72, 26.83], [3.03, 0.08, 26.87], [3.03, 3.73, 26.86], [3.58, 1.91, 27.04], [0.35, 5.72, 27.64], [1.75, 0.12, 28.27], [1.75, 3.69, 28.27], [1.77, 5.72, 41.48], [0.37, 0.0, 40.18], [1.77, 5.72, 38.87], [0.37, 0.0, 37.57], [1.77, 5.72, 36.27], [0.37, 0.0, 34.96], [1.78, 5.72, 33.62], [0.39, -0.01, 32.28], [1.79, 5.72, 30.92], [0.42, 0.18, 29.84], [1.77, 1.91, 41.48], [0.37, 3.81, 40.18], [1.77, 1.91, 38.87], [0.37, 3.81, 37.57], [1.77, 1.91, 36.27], [0.37, 3.81, 34.96], [1.78, 1.91, 33.65], [0.39, 3.82, 32.28], [1.84, 1.91, 31.03], [0.42, 3.63, 29.84], [4.58, 5.72, 41.48], [3.18, 0.0, 40.18], [4.58, 5.72, 38.87], [3.18, 0.0, 37.57], [4.58, 5.72, 36.27], [3.18, 0.0, 34.96], [4.6, 5.71, 33.59], [3.2, -0.03, 32.33], [4.63, 5.72, 30.81], [3.22, -0.02, 29.79], [4.58, 1.91, 41.48], [3.18, 3.81, 40.18], [4.58, 1.91, 38.87], [3.18, 3.81, 37.57], [4.58, 1.91, 36.27], [3.18, 3.81, 34.96], [4.59, 1.91, 33.61], [3.19, 3.85, 32.32], [4.57, 1.91, 30.92], [3.22, 3.83, 29.79]], "largest_force_eV_per_A": 0.065}, "notes_on_the_results": {"warnings": ["The Fermi level has reached r²SCAN's own conduction band, whose carriers hold it back, so the barriers are less sure. The edges are read just behind the relaxed atoms."]}, "run_times": ["structure search with the learned potential PET-MAD and D3 (112 atoms): 247 s on 16 vCPUs (AMD EPYC).", "r²SCAN+rVV10 potentials and edges of a bulk crystal in our DFT code (36 atoms): 10 s on 16 vCPUs (AMD EPYC).", "HSE06 band edges of a bulk crystal in our DFT code (36 atoms): 20 s on 60 vCPUs (AMD EPYC).", "r²SCAN+rVV10 relaxation of a slab in our DFT code, 5 runs (40 to 112 atoms): 51 to 3,386 s each on 16 vCPUs (Intel Xeon).", "r²SCAN+rVV10 single point of a slab in our DFT code, 2 runs (112 atoms): 319 to 600 s each on 60 vCPUs (AMD EPYC, Intel Xeon).", "r²SCAN+rVV10 single point of a slab in our DFT code, 3 runs (40 to 72 atoms): 45 to 128 s each on 16 vCPUs (Intel Xeon)."]}